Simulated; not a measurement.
{"formula": "Na4CdTeO6", "space_group": "C2", "property": "Bader charges", "method": {"name": "r²SCAN, with Bader's analysis of the density", "program": "our DFT code", "known_error": "In our tests on over 100 crystals, our DFT code's and VASP's mean charges of an element differed by 0.01 e in the median, and by about 0.3 e at most, in perchlorates, where our DFT code's match a calculation with all the electrons."}, "notes": ["A Bader charge is not an oxidation state: in a salt it's usually smaller, and in an alloy it also counts how the atoms share the space.", "Our own script averages the atoms' charges, and gives any maximum of the density on a bond between two like atoms of a non-metal or metalloid to those atoms.", "The values leave out spin–orbit coupling.", "The remaining notes are on the crystal's structure and ground state.", "The gap in r²SCAN is typically 20 to 30% too narrow, by our tests."], "structure": {"cell": {"a": 5.687, "b": 9.76, "c": 5.693, "beta": 110.36}, "sites": [["Na", "2a", 0, 0, 0], ["Na", "2a", 0, 0.3248, 0], ["Na", "2a", 0, 0.664, 0], ["Na", "2b", 0, 0.1632, 0.5], ["Cd", "2b", 0, 0.8305, 0.5], ["Te", "2b", 0, 0.496, 0.5], ["O", "4c", 0.2079, 0.6402, 0.715], ["O", "4c", 0.2105, 0.4934, 0.294], ["O", "4c", 0.2177, 0.3562, 0.7159]], "relaxed_in": "r²SCAN", "starting_structure": "a guess, made by putting other elements into another crystal's structure, and relaxing or resizing it with learned potentials"}, "values": {"mean_charges_e": {"Na": 0.87, "Cd": 1.26, "Te": 3.31, "O": -1.34}, "mean_basin_volumes_Å3": {"Na": 8.1, "Cd": 14.9, "Te": 8.8, "O": 15.3}}, "ground_state": {"method": "r²SCAN", "program": "our DFT code", "energy_above_hull_meV_per_atom": 0, "magnetic_order": "none"}, "run_times": {"this_property": ["Our DFT code, r²SCAN single point with Bader charges (12 atoms, 256 k-points): 42 s on 4 vCPUs (Intel Xeon)."]}}